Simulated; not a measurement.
{"interface": "coincidence interface of C54 TiSi2(001) with bcc Ta(110)", "series": ["Clean interfaces of C54 TiSi2(001) with liners and caps", "Clean interfaces of conductors with bcc Ta(110)"], "method": "Plane-wave PAW r²SCAN in our DFT code, at 0 K, with a smooth cutoff centred on 360 eV. The cell is a superlattice of 168 atoms and 118 Å², with no vacuum. The wire, TiSi2, has its own lattice, and its partner is strained to fit. The atoms and the period were relaxed with 3×2 k-points in the plane and 0.25 eV of Gaussian smearing. The works are from single points with 5×3 k-points and 0.2 eV, extrapolated to no smearing, each with a search for lower electronic states, magnetic ones included. The superlattice's k-points are staggered along z on purpose, for which our DFT code can warn of an asymmetric mesh. A parted cell has 13 Å of vacuum and a dipole correction, and was shaken and relaxed, with the atoms at the superlattice's second interface held. No reconstruction of a bare face was searched for. r²SCAN+rVV10, PBEsol and RPBE are single points on those structures, scaled to their own volumes of TiSi2.", "search": "The learned potentials PET-MAD-XS and PET-MAD proposed forms of a slab, in three independent searches. They made 102 relaxations and 176 short anneals, over translations of one crystal and over the number of TiSi2 formula units at the interface. DFT's low forms then had 8 anneals of 20 ps on another learned potential. The orientation and the partner's termination were chosen, and not searched. The interface was kept sharp, so mixing and reaction weren't tried. The wire's termination was chosen too, and it kept its formula, though a real interface may be richer in one of its elements. r²SCAN relaxed 9 of the forms. The lowest (on the finer mesh, where several were close), or a more symmetric one within 0.03 eV of it, was closed into the superlattice, whose second interface is as cut. That was relaxed again when shaken. Nothing there was over 0.05 eV lower.", "known_errors": "On the same structures of nine interfaces with small repeats and no magnetic metal, two of them with compound wires, VASP's r²SCAN (with rVV10 for one), on other k-points, gave works of separation within 0.05 J/m², and within 1.4%, of our DFT code's. In 12 interfaces with elemental wires that were drawn at random, and in five on SiO2, further anneals of twice the length, from another seed, found no form over 0.05 eV lower. No conductor's thickness was tested. A real liner is often amorphous, off its formula, oxidised or mixed with the wire, and a small cell has no widely spaced misfit dislocations.", "lab_check": "This sort missed its lab check, of works of adhesion. Differences between pairs were off by 1.35 J/m², or 143% of their measured size. Ours was the weakest of the one to three interfaces that we calculated for a pair. Those are at 0 K, and their bare faces can be far more reactive than real ones, while most measurements were made hot.", "doubts": ["Some of these results are doubtful; see the notes after them."], "works": {"about": "The work of adhesion parts the two materials, and leaves a perfect face of TiSi2, for which any atoms come from or go to its bulk. Where the interface had moved the partner's atoms far, its face was also relaxed as cut, and the lower one counts. The work of separation leaves each face with the atoms that it had at the interface, in the nearest minimum, which needn't be their lowest. The last work parts the wire itself, and leaves its 18 nearest atoms in the cell on the partner, in the nearest minimum.", "work_of_adhesion_J_m2": {"r²SCAN": 3.99, "r²SCAN+rVV10": 4.49, "PBEsol": 4.06, "RPBE": 3.39}, "work_of_separation_J_m2": {"r²SCAN": 3.99, "r²SCAN+rVV10": 4.5, "PBEsol": 4.1, "RPBE": 3.4}, "work_of_parting_within_the_wire_J_m2": {"r²SCAN": 2.99, "r²SCAN+rVV10": 3.46, "PBEsol": 3.33, "RPBE": 2.56}, "weaker_cut_by_the_works_of_separation_and_of_parting": {"within the wire": ["r²SCAN", "r²SCAN+rVV10", "PBEsol", "RPBE"]}}, "r²SCAN": {"surface_cells_of_wire_and_partner": [6, 15], "angle_between_their_shortest_lattice_vectors_deg": 10.7, "wire_strain_percent": 0, "partner_principal_strains_percent": [1.6, 0.2], "wire_thickness_A": 13.0, "partner_thickness_A": 9.3, "wire_atoms_in_a_full_layer": 18, "wire_atoms_added_at_the_interface": 0, "wires_outer_layers": [{"atoms": 18, "spacing_from_the_partners_first_layer_A": 2.25}], "pairs_across_the_interface": {"Si-Ta": {"shortest_A": 2.52, "within_3.37_A": {"pairs_per_nm2": 28.8, "mean_A": 2.77}}, "Ti-Ta": {"shortest_A": 2.63, "within_3.96_A": {"pairs_per_nm2": 22.9, "mean_A": 3.26}}}, "layers": {"the wire's first layer": {"Si": {"atoms": 12, "bader_charge_e": -0.86, "range_of_heights_A": 0.88}, "Ti": {"atoms": 6, "bader_charge_e": 1.17, "range_of_heights_A": 0.13}}, "the partner's first layer": {"Ta": {"atoms": 15, "bader_charge_e": 0.18, "range_of_heights_A": 0.39}}, "the wire's middle": {"Si": {"atoms": 24, "bader_charge_e": -0.62}, "Ti": {"atoms": 12, "bader_charge_e": 1.24}}, "the partner's middle": {"Ta": {"atoms": 30, "bader_charge_e": 0.03}}}, "work_functions_of_the_bare_faces_eV": {"wire": 3.79, "partner, as strained": 4.81}, "sum_of_the_sizes_of_the_atoms_moments_muB": {"joined": 0.0, "parted between the materials": 0.0, "parted within the wire": 4.0}, "with_more_or_fewer_of_the_wires_atoms": {"about": "These are on the relaxations' mesh, with atoms taken from or given to bulk TiSi2. The search's slabs have only about 8 Å of the wire, with a free face, and could slide and rebuild.", "lowest_slab_found_by_atoms_added_eV": {"-3": 0.76, "0": 0.0, "+3": 1.98}}}, "structure": {"about": "The superlattice's repeat, relaxed in r²SCAN, in Å. The interface is at z = 11.15, with the wire below it, and x is the wire's [110].", "cell": [[7.115, 4.132, 0.0], [-7.2, 12.397, 0.0], [-0.696, -0.147, 22.299]], "atoms": ["Si 1.488 5.320 1.293", "Si 3.976 3.995 1.300", "Ti -0.872 15.017 1.308", "Ti -0.861 6.708 1.332", "Si -0.805 12.273 1.353", "Si -0.925 9.448 1.369", "Si 6.243 5.366 1.372", "Si 1.530 8.114 1.373", "Si -3.269 13.608 1.382", "Si -0.778 3.963 1.385", "Ti 3.887 6.749 1.390", "Ti 1.575 2.571 1.392", "Si 1.468 13.601 1.470", "Si -3.208 8.124 1.489", "Ti 1.428 10.878 1.518", "Si -5.634 12.268 1.520", "Si 3.904 9.458 1.520", "Ti -3.159 10.843 1.531", "Si -0.902 13.623 3.480", "Ti 1.520 6.705 3.481", "Si 3.861 5.320 3.485", "Si 1.578 4.001 3.491", "Si 6.327 3.991 3.494", "Ti 3.921 2.616 3.510", "Si -0.836 8.124 3.514", "Si -0.894 5.329 3.526", "Ti -0.857 10.872 3.529", "Ti -0.842 2.592 3.547", "Si 1.494 9.433 3.564", "Si -3.215 12.283 3.581", "Si 1.518 1.236 3.586", "Si 3.935 8.103 3.587", "Si 1.560 12.263 3.588", "Ti -5.603 10.858 3.597", "Ti -3.214 6.718 3.607", "Si -3.246 9.458 3.641", "Si 0.319 7.427 5.600", "Si -2.058 14.274 5.611", "Ti 5.083 4.676 5.622", "Si 2.732 6.048 5.622", "Ti 0.340 4.622 5.634", "Ti 0.310 12.942 5.642", "Si -6.870 11.591 5.642", "Si 2.677 3.261 5.655", "Si 0.371 10.210 5.657", "Si -4.438 7.422 5.687", "Ti -4.454 12.924 5.694", "Si -2.087 11.531 5.707", "Ti 2.706 8.788 5.712", "Si 0.376 1.928 5.713", "Si -2.083 3.267 5.719", "Si -4.384 10.200 5.722", "Ti -2.017 8.774 5.767", "Si -1.977 6.028 5.783", "Si 0.269 6.073 7.600", "Si 5.133 3.236 7.650", "Si 0.288 14.360 7.678", "Ti 0.383 8.860 7.770", "Ti 2.544 4.682 7.791", "Si 0.341 11.576 7.792", "Si 2.757 10.254 7.798", "Si 5.057 6.020 7.802", "Ti -4.251 8.783 7.808", "Si 2.752 1.923 7.822", "Si 2.575 7.320 7.823", "Ti -2.056 12.955 7.854", "Si -4.443 11.555 7.861", "Ti 0.353 0.519 7.865", "Si 0.203 3.259 7.896", "Si -1.901 10.237 7.899", "Ti -2.141 4.632 8.002", "Si -1.953 7.324 8.031", "Si 3.967 3.856 9.571", "Si -5.660 9.578 9.599", "Si 2.698 8.780 9.808", "Ti 0.610 7.018 9.836", "Ti -0.898 14.986 9.855", "Ti 1.439 2.299 9.939", "Ti 1.577 11.048 9.943", "Ti -3.117 11.089 9.960", "Ti 3.817 6.529 9.964", "Si -0.641 12.363 10.070", "Si 6.056 5.209 10.077", "Si -3.250 13.777 10.126", "Si -5.642 12.028 10.131", "Si -0.627 9.452 10.183", "Si -0.879 3.882 10.214", "Si -1.922 6.244 10.299", "Si -3.515 8.594 10.382", "Si 1.861 4.763 10.452", "Ta 4.152 3.553 12.075", "Ta -5.852 9.838 12.101", "Ta 1.322 8.586 12.144", "Ta -2.944 4.820 12.176", "Ta -1.463 7.915 12.243", "Ta -0.120 5.506 12.250", "Ta -4.445 12.889 12.260", "Ta -0.177 10.989 12.264", "Ta -1.637 13.430 12.276", "Ta -7.263 12.351 12.278", "Ta -1.489 2.410 12.284", "Ta -4.351 7.290 12.409", "Ta 2.713 6.109 12.456", "Ta -3.005 10.294 12.459", "Ta 1.321 3.080 12.462", "Ta -3.733 14.405 14.561", "Ta 4.882 5.041 14.562", "Ta 0.611 7.032 14.572", "Ta -0.905 14.956 14.584", "Ta 0.556 12.491 14.592", "Ta -2.227 6.417 14.593", "Ta -5.169 11.347 14.594", "Ta -0.800 3.966 14.605", "Ta -0.844 9.466 14.610", "Ta 2.058 4.509 14.615", "Ta 3.502 7.601 14.616", "Ta -2.308 11.952 14.632", "Ta 0.603 1.415 14.632", "Ta 1.980 10.008 14.634", "Ta -3.722 8.891 14.655", "Ta 2.792 6.086 16.849", "Ta 1.298 2.926 16.859", "Ta 4.179 3.513 16.867", "Ta -1.616 13.455 16.877", "Ta -0.107 5.504 16.883", "Ta -7.312 12.330 16.892", "Ta -1.520 7.947 16.895", "Ta -2.926 4.938 16.908", "Ta -0.134 11.006 16.912", "Ta -3.029 10.409 16.915", "Ta 1.328 8.562 16.920", "Ta -4.470 12.847 16.921", "Ta -1.512 2.433 16.923", "Ta -5.860 9.874 16.955", "Ta -4.409 7.394 16.967", "Ta 2.035 4.507 18.835", "Ta -2.353 11.867 19.162", "Ta -0.790 9.544 19.167", "Ta -1.022 14.981 19.207", "Ta 3.507 7.469 19.218", "Ta 0.564 1.540 19.219", "Ta -2.115 6.433 19.221", "Ta 0.659 7.025 19.240", "Ta -3.794 14.383 19.241", "Ta 4.842 4.965 19.277", "Ta -0.773 4.052 19.287", "Ta 0.491 12.584 19.294", "Ta -3.633 8.828 19.296", "Ta -5.242 11.346 19.424", "Ta 2.095 10.055 19.424", "Si -0.292 11.151 21.319", "Si -2.848 10.268 21.320", "Si 4.440 3.232 21.324", "Si -0.367 5.791 21.334", "Ti 2.036 4.512 21.451", "Si 2.013 7.353 21.452", "Si -0.079 14.169 21.454", "Si 2.057 1.671 21.457", "Si -3.042 7.256 21.472", "Si 4.355 6.055 21.519", "Si -0.278 2.968 21.527", "Ti -2.695 12.928 21.564", "Ti -0.439 8.493 21.567", "Ti -0.282 0.277 21.595", "Ti -2.762 4.611 21.595", "Ti -5.122 8.642 21.680", "Si 1.973 9.988 21.915", "Si -5.097 11.433 21.916"]}, "notes_on_the_results": {"doubts": ["For the cell that is parted in the wire our DFT code warned of changed_order (in r²SCAN and r²SCAN+rVV10) and lost_moment (in PBEsol and RPBE)."]}, "run_times": ["search for the interface's forms with the learned potentials PET-MAD-XS and PET-MAD, 3 runs (132 atoms): 589 to 1,042 s each on 16 vCPUs (AMD EPYC, Intel Xeon).", "r²SCAN relaxation of a bulk crystal, in our DFT code, 2 runs (2 to 24 atoms): 8 to 62 s each on 8 vCPUs (AMD EPYC).", "r²SCAN relaxation, in our DFT code, 5 runs (129 to 135 atoms): 169 to 465 s each on 16 vCPUs (AMD EPYC).", "anneals by molecular dynamics, and relaxations with a learned potential, and not DFT, 2 runs (129 to 132 atoms): 292 to 387 s each on one shared H100.", "r²SCAN relaxation, in our DFT code, 10 runs (129 to 168 atoms): 10 to 37 s each on one H200.", "r²SCAN single point, in our DFT code, 2 runs (132 to 168 atoms): 14 to 73 s each on one H100.", "r²SCAN single point, in our DFT code, 6 runs (132 to 168 atoms): 12 to 236 s each on one H200.", "search for the second interface's translation with the learned potential PET-MAD (168 atoms): 220 s on 8 vCPUs (AMD EPYC).", "r²SCAN+rVV10 relaxation of a bulk crystal, in our DFT code (24 atoms): 84 s on 8 vCPUs (AMD EPYC).", "r²SCAN+rVV10 single point, in our DFT code, 3 runs (168 atoms): 42 to 130 s each on one H200.", "PBEsol relaxation of a bulk crystal, in our DFT code (24 atoms): 64 s on 8 vCPUs (AMD EPYC).", "PBEsol single point, in our DFT code, 4 runs (168 atoms): 22 to 42 s each on one H200.", "RPBE relaxation of a bulk crystal, in our DFT code (24 atoms): 91 s on 8 vCPUs (AMD EPYC).", "RPBE single point, in our DFT code (168 atoms): 28 s on one H100.", "RPBE single point, in our DFT code, 3 runs (168 atoms): 30 to 48 s each on one H200.", "r²SCAN relaxation, in our DFT code (168 atoms): 23 s on one H100.", "r²SCAN+rVV10 single point, in our DFT code (168 atoms): 81 s on one H100."]}